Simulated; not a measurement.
{"formula": "Gd5YN6", "space_group": "C2/m", "property": "orbital make-up of the electronic states", "method": {"name": "r²SCAN, with Löwdin's projections of the states", "program": "our DFT code", "known_error": "In our tests on 61 crystals, our DFT code and VASP agreed within 0.05 eV on a centre and 1 point on a share nine times in ten, but another choice of orbitals often changes a share by 10 to 60% of itself, and typically moves a centre by 0.1 eV, or by 0.3 for an early metal's d and 0.7 for a metal's p."}, "notes": ["Our DFT code projects the states on free atoms' orbitals, made orthogonal by Löwdin's method, and our own script averages over energy, so counts and shares are approximate.", "A shell's centre is the mean energy of the middle 80% of its filled states, over all its element's atoms, and its marks are the means around their 10% and 90% points. Its count includes its share of the bonds, so a formally empty shell has one too.", "What a shell has below the lowest energy that is counted, as in the 2s bands of N, O and F, is left out, so its count can be short.", "r²SCAN puts Gd's filled 4f states about 3 eV too high, and its empty ones too low.", "Energies are from the Fermi level, and states are counted down to −12 eV. A shell may have gaps between its marks, so its centre is a mean and needn't be a level. Weight in a distant band can pull a mark far out, and the centre too.", "Densities of states are of both spins, and are converged to about 5%, except beside narrow peaks and in dips. Those at the Fermi level are averaged over about 0.1 eV, so beside a steep edge they take in its tail.", "The rest of the states lies in shells that aren't named, such as most elements' outer s, or in no orbital, as between the atoms. Most metals' empty p shells aren't projected on, so their neighbours' counts and shares take in part of that weight.", "The d shells of Gd and Y are wide enough to take in part of the neighbours' states, so their weight in the filled states and at the Fermi level can be too high.", "These states are calculated without spin–orbit coupling, which would split Gd 4f.", "The remaining notes are on the crystal's structure and ground state.", "r²SCAN can choose the wrong magnetic order in a metal."], "caution": "The crystal's structure or ground state is in some doubt; see the notes after the results.", "values": {"filled_shells": {"Gd 5d": {"electrons_per_atom": 1.4, "centre_eV": -2.26, "lower_mark_eV": -3.6, "upper_mark_eV": -1.3}, "Gd 4f": {"electrons_per_atom": 7.0, "centre_eV": -3.74, "lower_mark_eV": -3.9, "upper_mark_eV": -3.5}, "Y 4d": {"electrons_per_atom": 1.4, "centre_eV": -2.2, "lower_mark_eV": -3.6, "upper_mark_eV": -1.3}, "N 2p": {"electrons_per_atom": 4.1, "centre_eV": -2.08, "lower_mark_eV": -3.4, "upper_mark_eV": -1.1}}, "states_at_the_fermi_level_per_eV_per_atom": 0.022, "mean_states_per_eV_per_atom_in_ranges_from_the_fermi_level": {"−1.5 to 0 eV": 0.42, "−0.3 to 0 eV": 0.03, "0 to 0.3 eV": 0.016, "0 to 1.5 eV": 0.077}, "shares_at_the_fermi_level_percent": {"N 2p": 63, "Gd 5d": 26, "Gd 4f": 5, "Y 4d": 4, "the rest": 2}, "states_at_the_fermi_level_per_eV_per_atom_of_its_element": {"Gd 5d": 0.014, "Gd 4f": 0.003, "Y 4d": 0.011, "N 2p": 0.028}}, "structure": {"cell": {"a": 6.077, "b": 10.525, "c": 6.076, "beta": 109.47}, "sites": [["Gd", "2a", 0, 0, 0], ["Gd", "4g", 0, 0.3336, 0], ["Gd", "4h", 0, 0.1667, 0.5], ["Y", "2d", 0, 0.5, 0.5], ["N", "4i", 0.2519, 0, 0.7489], ["N", "8j", 0.2485, 0.3345, 0.7488]], "relaxed_in": "r²SCAN", "starting_structure": "a guess, made by putting other elements into another crystal's structure, and relaxing or resizing it with learned potentials"}, "ground_state": {"method": "r²SCAN", "program": "our DFT code", "energy_above_hull_meV_per_atom": 2, "magnetic_order": "ferromagnetic"}, "notes_on_the_results": {"notes": ["Within 1.5 eV of the Fermi level the density of states, per eV and atom and averaged over about 0.1 eV, is highest (1.39) at the lower end of that range. Within 1.5 eV of the Fermi level it is lowest (0.015) at +0.10 eV.", "The remaining notes are on the crystal's structure and ground state.", "The gap depends on the magnetic order: on the k-points of the final runs in r²SCAN, an order with opposed spins at +4.9 meV per Gd has a gap of about 0.4 eV, where the given order has none.", "The ground state's bands, in r²SCAN, touch or overlap only slightly, and that functional can close a real gap."]}, "run_times": {"this_property": ["Our DFT code, r²SCAN single point with density of states (12 atoms, 294 k-points, 2,028-point k-mesh for the density of states, spin-polarised): 3.4 min on 16 vCPUs (Intel Xeon)."]}}